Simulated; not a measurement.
{"formula": "BiMoO4F", "space_group": "P2_1/c", "property": "orbital make-up of the electronic states", "method": {"name": "r²SCAN, with Löwdin's projections of the states", "program": "our DFT code", "known_error": "In our tests on 61 crystals, our DFT code and VASP agreed within 0.05 eV on a centre and 1 point on a share nine times in ten, but another choice of orbitals often changes a share by 10 to 60% of itself, and typically moves a centre by 0.1 eV, or by 0.3 for an early metal's d and 0.7 for a metal's p."}, "notes": ["Our DFT code projects the states on free atoms' orbitals, made orthogonal by Löwdin's method, and our own script averages over energy, so counts and shares are approximate.", "A shell's centre is the mean energy of the middle 80% of its filled states, over all its element's atoms, and its marks are the means around their 10% and 90% points. Its count includes its share of the bonds, so a formally empty shell has one too.", "What a shell has below the lowest energy that is counted, as in the 2s bands of N, O and F, is left out, so its count can be short.", "Energies are from the valence-band top, and states are counted down to −12 eV, or −17 for Bi 6s. A shell may have gaps between its marks, so its centre is a mean and needn't be a level. Weight in a distant band can pull a mark far out, and the centre too.", "The shares of the highest filled and the lowest empty state are means over any states that are degenerate with them. Those within 0.3 eV can differ, since a flatter band nearby can outweigh that state.", "The rest of the states lies in shells that aren't named, such as most elements' outer s, or in no orbital, as between the atoms. Most metals' empty p shells aren't projected on, so their neighbours' counts and shares take in part of that weight.", "These states are calculated without spin–orbit coupling, which would split Bi 6p.", "The remaining notes are on the crystal's structure and ground state.", "With spin–orbit coupling a gap in r²SCAN is usually too narrow, so it needn't be nearer the real one than the gap without."], "structure": {"cell": {"a": 5.309, "b": 12.656, "c": 6.876, "beta": 113.35}, "sites": [["Bi", "4e", 0.1326, 0.0584, 0.3005], ["Mo", "4e", 0.4283, 0.1441, 0.8711], ["O", "4e", 0.2033, 0.0662, 0.9518], ["O", "4e", 0.2584, 0.6557, 0.4125], ["O", "4e", 0.3016, 0.2282, 0.2918], ["O", "4e", 0.4874, 0.076, 0.6647], ["F", "4e", 0.0696, 0.5976, 0.9823]], "relaxed_in": "r²SCAN", "starting_structure": "a guess, made by putting other elements into another crystal's structure, and relaxing or resizing it with learned potentials"}, "values": {"filled_shells": {"Bi 6s": {"electrons_per_atom": 1.8, "centre_eV": -7.6, "lower_mark_eV": -9.4, "upper_mark_eV": -0.6}, "Bi 6p": {"electrons_per_atom": 1.0, "centre_eV": -4.22, "lower_mark_eV": -5.2, "upper_mark_eV": -2.1}, "Mo 4d": {"electrons_per_atom": 3.4, "centre_eV": -4.04, "lower_mark_eV": -5.1, "upper_mark_eV": -2.7}, "O 2p": {"electrons_per_atom": 4.8, "centre_eV": -2.44, "lower_mark_eV": -4.8, "upper_mark_eV": -0.8}, "F 2p": {"electrons_per_atom": 5.6, "centre_eV": -2.91, "lower_mark_eV": -4.7, "upper_mark_eV": -1.5}}, "shares_within_0.3_eV_of_the_valence_band_top_percent": {"O 2p": 67, "Bi 6s": 18, "F 2p": 10, "Mo 4d": 2, "Bi 6p": 1, "the rest": 2}, "shares_within_0.3_eV_of_the_conduction_band_bottom_percent": {"Mo 4d": 51, "O 2p": 22, "Bi 6p": 19, "F 2p": 1, "the rest": 7}, "shares_of_the_highest_filled_state_percent": {"O 2p": 67, "Bi 6s": 20, "F 2p": 9, "Mo 4d": 1, "the rest": 2}, "shares_of_the_lowest_empty_state_percent": {"Mo 4d": 53, "Bi 6p": 21, "O 2p": 20, "the rest": 6}}, "ground_state": {"method": "r²SCAN", "program": "our DFT code", "energy_above_hull_meV_per_atom": 0, "magnetic_order": "none"}, "notes_on_the_results": {"notes": ["The remaining notes are on the crystal's structure and ground state.", "Without spin–orbit coupling, a wide gap in r²SCAN of an oxide of Bi is typically within about 10% of the measured edge of absorption."]}, "run_times": {"this_property": ["Our DFT code, r²SCAN single point with density of states (28 atoms, 60 k-points, 495-point k-mesh for the density of states): 65 s on 16 vCPUs (AMD EPYC)."]}}